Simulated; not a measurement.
{"formula": "AgBi6O4(AsO4)4", "space_group": "P-1", "property": "effective masses", "method": {"name": "r²SCAN without spin–orbit coupling or phonons, as the bare bands' conductivity masses, averaged over each edge's carriers at 300 K", "program": "The DFT code and BoltzTraP2 26.3.1"}, "notes": ["A carrier's mass is the harmonic mean over directions.", "The distance to the next band is the least at one k-point, among the states within 0.1 eV of the edge.", "A density-of-states mass is that of one band with both spins which would hold as many carriers.", "The moments are held in their order, which a real crystal may have lost at 300 K. Another order, even of nearly the same energy, can halve or double a heavy mass.", "Coordinates of k are in the reciprocal axes of the conventional cell.", "The remaining notes are on the crystal's structure and ground state.", "r²SCAN can choose the wrong magnetic order, or give one to a crystal that really has none."], "caution": "Some of these results are doubtful; see the notes after them.", "structure": {"cell": {"a": 7.044, "b": 7.672, "c": 9.48, "alpha": 105.56, "beta": 95.73, "gamma": 111.47}, "sites": [["Ag", "1a", 0, 0, 0], ["Bi", "2i", 0.1985, 0.7146, 0.6749], ["Bi", "2i", 0.3475, 0.1354, 0.5144], ["Bi", "2i", 0.4275, 0.7819, 0.0697], ["As", "2i", 0.0607, 0.2643, 0.7696], ["As", "2i", 0.3438, 0.393, 0.243], ["O", "2i", 0.0698, 0.8162, 0.4115], ["O", "2i", 0.1062, 0.2162, 0.2363], ["O", "2i", 0.094, 0.8262, 0.117], ["O", "2i", 0.1584, 0.5152, 0.8333], ["O", "2i", 0.2499, 0.1768, 0.7581], ["O", "2i", 0.3491, 0.9059, 0.8914], ["O", "2i", 0.3736, 0.3454, 0.0648], ["O", "2i", 0.3442, 0.6192, 0.313], ["O", "2i", 0.4487, 0.9638, 0.6257], ["O", "2i", 0.4624, 0.6163, 0.6409]], "relaxed_in": "r²SCAN", "starting_structure": "a guess, made by putting other elements into another crystal's structure, and relaxing or resizing it with learned potentials"}, "values": {"electron_mass_mₑ": 7.7, "electron_masses_by_direction_mₑ": {"at 11° from the normal to the bc plane": 4.3, "at 10° from [01−1]": 8.3, "at 11° from [011]": 28}, "electron_density_of_states_mass_mₑ": 4.0, "effective_density_of_conduction_states_at_300_K_per_cm3": 2e+20, "conduction_bottom_at": "zone-boundary point k = (0.5, 0, −0.5)", "distance_to_the_next_conduction_band_of_its_spin_eV": 2.81, "distance_to_the_conduction_bottom_of_the_other_spin_eV": 2.87, "hole_mass_mₑ": 14, "hole_masses_by_direction_mₑ": {"at 11° from a": 9.2, "at 20° from [110]": 13, "at 4° from the normal to the ab plane": 33}, "hole_density_of_states_mass_mₑ": 6.7, "effective_density_of_valence_states_at_300_K_per_cm3": 4.4e+20, "valence_top_at": "near k = (−0.1, 0.28, 0.15)", "distance_to_the_next_valence_band_of_its_spin_eV": 0.26, "distance_to_the_valence_top_of_the_other_spin_eV": 0.27}, "ground_state": {"method": "r²SCAN", "program": "dft", "energy_above_hull_meV_per_atom": 0, "magnetic_order": "ferromagnetic", "kind_of_order_is_decided_in_this_method": false}, "notes_on_the_results": {"notes": ["HSE06 puts the valence top near k = (−0.33, 0.33, 0.17), so the holes' masses may differ from these.", "The gap of these bands, 0.77 eV, is well under HSE06's, 1.89, so their edges may be other states than the real ones, or have other shapes.", "The remaining notes are on the crystal's structure and ground state.", "The magnetic order is undecided, since the lowest states are too close to rank with confidence. The spins lie 7.0 Å or more apart and hardly couple, so they would be paramagnetic at all but the lowest temperatures.", "The gap depends on the order: in r²SCAN and on the same k-points, another state, with opposed spins and no net moment, has a gap that is 0.09 eV wider.", "Without a U, the gap in r²SCAN of a compound with moments on an open d shell can be several times too narrow."], "on_the_method": {"known_error": "We have no test on magnets or on bands as narrow as its electrons' and holes', whose masses depend strongly on the functional, and whose real carriers often hop as small polarons."}}, "run_times": {"this_property": ["r²SCAN single point with band energies, 5 runs (31 atoms, 96 k-points, spin-polarised): from 46 s (bands at 1 k-point) to 3.8 min (bands at 320 k-points) on 16 vCPUs (AMD EPYC), summing to 10 min.", "BoltzTraP2, band interpolation and Boltzmann transport (31 atoms, 7 bands, 304 irreducible k-points): 5 s on 4 vCPUs (AMD EPYC).", "Together these used 2.7 vCPU-hours."]}}